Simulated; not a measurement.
{"formula": "ScZr4Pt5Sn5", "space_group": "R3m", "property": "Bader charges", "method": {"name": "r²SCAN, with Bader's analysis of the density", "program": "our DFT code", "known_error": "In our tests on over 100 crystals, our DFT code's and VASP's mean charges of an element differed by 0.01 e in the median, and by about 0.3 e at most, in perchlorates, where our DFT code's match a calculation with all the electrons."}, "notes": ["Sites are numbered by element in the order of the structure's list, and are given only where an element's atoms differ by 0.05 e or more.", "A Bader charge is not an oxidation state: in a salt it's usually smaller, and in an alloy it also counts how the atoms share the space.", "Our own script averages the atoms' charges, and gives any maximum of the density on a bond between two like atoms of a non-metal or metalloid to those atoms.", "Electrons between the atoms, as in an electride, count as an atom's unless the density has a maximum there.", "The values leave out spin–orbit coupling."], "structure": {"cell": {"a": 4.509, "c": 55.308}, "sites": [["Sc", "3a", 0, 0, 0], ["Zr", "3a", 0, 0, 0.1993], ["Zr", "3a", 0, 0, 0.3992], ["Zr", "3a", 0, 0, 0.5991], ["Zr", "3a", 0, 0, 0.7993], ["Pt", "3a", 0, 0, 0.05], ["Pt", "3a", 0, 0, 0.2493], ["Pt", "3a", 0, 0, 0.4496], ["Pt", "3a", 0, 0, 0.6487], ["Pt", "3a", 0, 0, 0.8493], ["Sn", "3a", 0, 0, 0.0996], ["Sn", "3a", 0, 0, 0.2995], ["Sn", "3a", 0, 0, 0.4994], ["Sn", "3a", 0, 0, 0.699], ["Sn", "3a", 0, 0, 0.8993]], "relaxed_in": "r²SCAN", "starting_structure": "a guess, made by putting other elements into another crystal's structure, and relaxing or resizing it with learned potentials"}, "values": {"mean_charges_e": {"Sc": 1.67, "Zr": 1.76, "Pt": -1.89, "Sn": 0.15}, "charges_of_unlike_sites_e": {"Pt1": -1.89, "Pt2": -1.92, "Pt3": -1.91, "Pt4": -1.84, "Pt5": -1.91, "Sn1": 0.17, "Sn2": 0.2, "Sn3": 0.16, "Sn4": 0.07, "Sn5": 0.15}, "mean_basin_volumes_Å3": {"Sc": 11.4, "Zr": 14.8, "Pt": 27.3, "Sn": 23.5}}, "ground_state": {"method": "r²SCAN", "program": "our DFT code", "energy_above_hull_meV_per_atom": 5, "magnetic_order": "none"}, "notes_on_the_results": {"notes": ["The remaining notes are on the crystal's structure and ground state.", "The ground state's Fermi level lies about 0.5 eV below a gap of about 0.7 eV, with 1 hole between them for every 15 atoms."]}, "run_times": {"this_property": ["Our DFT code, r²SCAN single point with Bader charges (15 atoms, 361 k-points): 31 s on 16 vCPUs (AMD EPYC)."]}}